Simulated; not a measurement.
{"material": "amorphous Ge₂₃Sb₁₈Te₅₉", "family": "chalcogenide glasses", "design": {"Ge": 23, "As": 0, "Sb": 18, "Si": 0, "Ga": 0, "chalcogens": {"Te": 100}}, "nominal_atomic_percent": {"Ge": 23, "Sb": 18, "Te": 59.0}, "method": "One small cell of this glass, which a learned potential quenched from the melt. r²SCAN-D3 in the DFT code relaxed the atoms without spin, in a cell whose volume the potential had set, and HSE06 was run on the result. A gap lies between a cell's highest filled and lowest empty levels at Γ. The gap without tail states leaves about four orbitals per hundred atoms out of each band. The formation energy is from the elements' crystals, with no correction. The quench is many orders of magnitude faster than any real melt's, and the glass has no hydrogen or pores, so a deposited film may be denser or lighter. This composition may crystallise or unmix when it is really melted. In tests r²SCAN-D3 lowered the potential's resting cells by 20 to 75 meV/atom, so the potential's structures are approximate.", "check_against_measurements": "None of these values has been checked against measurements.", "atoms_in_the_cell": {"Ge": 18, "Sb": 14, "Te": 47}, "shows_crystalline_order": false, "formation_energy_ev_per_atom": 0.015, "r2scan_gap_ev": 0.373, "r2scan_gap_without_tail_states_ev": 0.913, "hse06_gap_ev": 0.545, "hse06_gap_without_tail_states_ev": 1.188, "relaxation": {"converged": true, "steps": 23, "energy_change_ev": -2.67, "largest_force_left_ev_per_angstrom": 0.047}, "structure_from_the_learned_potential": {"cubic_cell_side_angstrom": 13.74, "positions_angstrom": {"Ge": [[4.656, 10.688, 6.292], [1.193, 9.641, 5.386], [0.941, 2.797, 4.441], [3.549, 1.626, 1.713], [2.983, 7.194, 8.331], [13.186, 11.282, 12.56], [5.412, 12.3, 9.888], [5.27, 10.401, 1.913], [11.121, 10.497, 3.831], [8.034, 4.648, 11.314], [8.737, 13.566, 12.097], [1.756, 5.283, 4.732], [8.94, 6.052, 5.679], [13.067, 8.357, 6.435], [1.761, 10.887, 9.454], [0.823, 8.856, 0.805], [11.842, 5.099, 3.971], [8.164, 11.797, 6.988]], "Sb": [[4.961, 2.568, 8.962], [10.59, 13.252, 9.986], [12.684, 13.132, 6.519], [12.543, 7.073, 11.773], [5.774, 6.748, 2.19], [7.188, 8.293, 8.635], [4.563, 4.634, 12.819], [12.583, 12.874, 3.614], [0.849, 4.699, 0.812], [2.236, 0.355, 13.219], [9.441, 7.164, 0.665], [5.384, 3.447, 5.088], [11.696, 3.022, 11.483], [7.117, 3.073, 13.565]], "Te": [[6.099, 1.064, 1.77], [5.709, 13.075, 7.266], [5.524, 11.189, 13.169], [10.248, 7.4, 3.834], [6.304, 6.124, 5.419], [5.034, 12.13, 3.81], [5.61, 7.23, 13.133], [8.193, 10.806, 9.539], [13.444, 2.172, 6.655], [3.548, 4.32, 2.114], [12.989, 4.999, 9.899], [5.668, 5.131, 10.027], [6.441, 0.83, 11.301], [9.886, 3.682, 5.366], [13.039, 0.948, 10.052], [9.959, 0.335, 7.235], [10.006, 0.623, 3.765], [13.183, 13.637, 0.034], [8.295, 11.31, 13.362], [1.836, 11.792, 6.787], [2.626, 0.833, 4.046], [3.311, 3.957, 6.926], [3.424, 8.595, 2.259], [9.458, 3.083, 9.766], [13.234, 5.591, 6.297], [11.154, 10.253, 6.549], [0.29, 6.799, 2.845], [1.984, 10.61, 12.636], [2.855, 13.423, 10.118], [8.769, 11.878, 3.692], [12.902, 2.691, 2.521], [8.131, 4.827, 1.886], [7.447, 9.068, 2.513], [7.132, 9.341, 5.983], [0.479, 8.259, 8.848], [1.08, 10.814, 3.04], [1.798, 2.908, 12.148], [12.138, 10.848, 10.165], [4.171, 9.553, 9.201], [1.585, 6.856, 12.637], [3.148, 7.877, 5.675], [11.884, 9.589, 0.361], [11.611, 5.333, 0.121], [9.738, 1.533, 0.057], [9.143, 7.077, 11.482], [9.656, 6.896, 8.031], [7.17, 2.698, 7.2]]}}, "structure_relaxed_by_dft": {"cubic_cell_side_angstrom": 13.74, "positions_angstrom": {"Ge": [[5.014, 10.459, 5.666], [1.218, 9.841, 5.359], [0.789, 2.789, 4.268], [3.52, 1.684, 1.626], [3.251, 7.457, 8.276], [13.106, 11.747, 12.717], [5.148, 12.26, 9.842], [5.182, 10.191, 1.616], [11.207, 10.553, 3.282], [8.159, 4.485, 11.509], [8.891, 13.498, 12.225], [1.728, 5.111, 4.739], [8.939, 6.105, 5.982], [13.225, 8.302, 6.307], [1.634, 10.817, 9.571], [0.985, 8.89, 0.703], [11.412, 4.654, 4.26], [7.931, 11.87, 7.219]], "Sb": [[4.468, 2.582, 9.635], [10.366, 13.504, 9.832], [12.7, 12.772, 6.407], [12.639, 7.113, 11.558], [5.965, 6.435, 2.41], [7.209, 8.432, 8.653], [4.682, 4.469, 12.868], [12.666, 12.84, 3.455], [0.892, 4.907, 0.718], [2.543, 0.569, 12.889], [9.708, 7.223, 0.745], [5.168, 3.419, 5.71], [11.875, 3.097, 11.319], [7.153, 2.803, 0.008]], "Te": [[6.057, 1.188, 2.165], [5.378, 12.77, 7.063], [5.412, 11.415, 13.087], [10.414, 7.131, 3.892], [6.305, 6.135, 6.061], [5.048, 11.993, 3.528], [5.871, 6.91, 13.351], [8.242, 10.896, 9.65], [13.291, 2.214, 6.518], [3.607, 4.346, 1.981], [13.157, 5.023, 9.773], [5.893, 5.175, 10.149], [6.561, 0.852, 11.511], [9.505, 3.581, 5.721], [12.898, 0.935, 9.865], [9.633, 0.014, 6.497], [9.611, 0.608, 3.536], [13.515, 0.479, 13.652], [8.293, 11.056, 13.139], [1.727, 11.886, 6.899], [2.454, 0.863, 3.914], [3.062, 3.886, 7.472], [3.337, 8.411, 2.048], [9.546, 3.002, 9.724], [13.102, 5.171, 6.268], [11.443, 10.181, 6.669], [0.412, 6.661, 2.928], [1.872, 10.865, 12.784], [2.784, 13.628, 9.824], [8.726, 11.71, 3.25], [12.476, 2.868, 2.565], [8.378, 4.857, 1.892], [7.434, 8.939, 2.246], [7.579, 9.563, 5.905], [0.67, 8.214, 8.736], [1.143, 11.014, 3.034], [2.02, 3.135, 11.749], [12.162, 11.156, 10.254], [4.247, 9.61, 9.675], [1.722, 6.918, 12.524], [3.388, 8.267, 5.63], [11.4, 10.409, 0.427], [11.786, 5.398, 13.672], [9.794, 1.269, 0.41], [9.285, 7.016, 11.424], [9.753, 7.046, 8.317], [6.607, 2.004, 7.688]]}}, "run_times": ["a learned potential's quench at 0.5 K/ps in LAMMPS, 4 melts to a run, 4 runs (400 atoms): 5,570 to 6,731 s each on 4 vCPUs (AMD EPYC).", "a learned potential's quench of 6 small cells in LAMMPS (78 atoms): 208 s on 4 vCPUs (AMD EPYC).", "r²SCAN-D3 relaxation, 6 runs (78 to 79 atoms): 244 to 568 s each on 16 vCPUs (AMD EPYC, Intel Xeon).", "r²SCAN-D3 single point, 6 runs (78 to 79 atoms): 9 to 31 s each on 16 vCPUs (AMD EPYC, Intel Xeon).", "HSE06 single point, 6 runs (78 to 79 atoms): 25 to 118 s each on 16 vCPUs (AMD EPYC, Intel Xeon)."]}